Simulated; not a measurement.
{"material": "Pnma Ca₂Ge(100) on P2/c ZnWO₄(010)", "family": "junctions of semiconductors and insulators", "design": {"substrate": "ZnWO4", "film": "Ca2Ge", "fit": 1}, "method": "One abrupt interface between two stoichiometric slabs in vacuum, at 0 K, with the film strained to the substrate. Indices are on the axes of each space group's standard setting. Each crystal was relaxed beforehand in r²SCAN+rVV10 in VASP. The learned potential PET-MAD ranked its faces and endings, and with D3 chose the arrangement, and but for magnetic metals and some other magnets set the film's thinning and inner displacements and each slab's far face, which DFT holds as they are. r²SCAN+rVV10 in our DFT code (PAW, 480 eV, dipole correction) relaxed up to 6 Å on each side of the interface, and the same atoms of each slab alone, for up to three pairs of endings. The values are those of the pair with the highest work of separation less the cost of its two cuts, which is the potential's less what the bare slabs gain in DFT. Band edges are those of the unstrained bulk crystals in HSE06, plus any spin–orbit shift from r²SCAN in VASP, lined up by the atoms' potentials in each slab's middle, and followed to the interface along any field there.", "check_against_measurements": {"summary": "The valence offsets were compared with published measurements on 103 pairs, whatever face was measured, and the conduction offsets on 40, many of them derived from measured gaps. They were 0.91 and 0.93 eV off (root mean square). Half of the valence offsets were within 0.38 eV, but 19 missed by over 1 eV, and the worst by 3.9 eV. Sorted afterwards, those with a face that is said to be made neutral by a partly filled plane, or with a warning of a field, did no better than predicting no change, and those with a gap of over 6 eV were about 1.2 eV off. The work and the dipole are unchecked. About a fifth of the library was added after this comparison: most of its magnets, ordered alloys and semimetals, every crystal of over 24 atoms, and those with Pr, Nd or a noble gas.", "properties": {"valence offset": {"bar": "missed, with a mean error in a change of 0.92 eV, against a bar of 0.35 and 1.76 for predicting no change", "least_change_taken_as_resolved": "0.95 eV"}, "conduction offset": {"bar": "missed, with a mean error in a change of 0.70 eV, against a bar of 0.35 and 1.42 for predicting no change", "least_change_taken_as_resolved": "0.95 eV"}}}, "warnings": ["Nothing tests how far the two crystals would react in time, or whether this interface could be grown. Other faces, endings or oxygen contents can give very different values."], "caution": "Some of these results are doubtful; see the notes after them.", "substrate": {"formula": "ZnWO4", "space_group": "P2/c", "lattice_lengths_A": [4.661, 5.689, 4.908], "face": "(010)", "cells_in_the_ending": 1, "outer_planes_before_relaxing": "O₂, Zn at 0.3 Å, W at 1.1 Å, O₂ at 1.6 Å", "on_the_relaxed_bare_face": "each element's outermost atom lies at a depth of 0.0 Å for O, 0.5 Å for Zn and 1.1 Å for W", "hse06_gap_eV": 4.35, "r2scan_rvv10_gap_without_spin_orbit_coupling_eV": 3.26, "spin_orbit_coupling_included": true, "bare_ionisation_energy_eV": 8.18, "bare_electron_affinity_eV": 3.83}, "film": {"formula": "Ca2Ge", "space_group": "Pnma", "lattice_lengths_A": [7.615, 4.823, 8.999], "face": "(100)", "cells_in_the_ending": 1, "outer_planes_before_relaxing": "Ca, Ca at 1.0 Å, Ge₂ at 1.8 Å, Ca at 2.5 Å (the cut goes through a plane of Ca₂, and leaves it partly filled, with Ca)", "on_the_relaxed_bare_face": "each element's outermost atom lies at a depth of 0.0 Å for Ca and 1.2 Å for Ge", "note": "The lattice lengths are the unstrained crystal's, and the bare levels the strained film's.", "hse06_gap_eV": 0.69, "r2scan_rvv10_gap_without_spin_orbit_coupling_eV": 0.56, "spin_orbit_coupling_included": true, "bare_ionisation_energy_eV": 2.71, "bare_electron_affinity_eV": 2.01}, "fit": "1 cell of Ca₂Ge(100) on 2 of ZnWO₄(010), with [010] along [001], in 45.8 Å² and 132 atoms; the film is strained by +3.7% and +1.7% in the plane and −2.1% along its normal", "values": {"valence_offset_eV": 3.95, "conduction_offset_eV": 0.29, "work_of_separation_J_per_m2": 1.17, "shortest_distance_across_A": 2.26, "interface_dipole_eV": -1.53, "alignment": "staggered (type II), with the lower conduction edge in ZnWO₄ and the higher valence edge in Ca₂Ge"}, "standard_errors": {"valence_offset_eV": 0.2, "conduction_offset_eV": 0.2, "interface_dipole_eV": 0.2}, "definitions": {"valence_offset_eV": "The film's valence edge less the substrate's.", "conduction_offset_eV": "The film's conduction edge less the substrate's.", "work_of_separation_J_per_m2": "The energy to part the interface into two relaxed slabs, with the film still strained.", "shortest_distance_across_A": "The shortest distance between an atom of the substrate and one of the film.", "interface_dipole_eV": "How far joining raises the film's levels against the substrate's, from where a common vacuum level puts them.", "standard_errors": "Rough allowances for tied endings, a field in a slab, charge in r²SCAN's bands or a semimetal's gap on the k-mesh. They aren't statistical, and leave out the method's own error."}, "search": ["the learned potential PET-MAD, with D3's dispersion, relaxed 32 placings, and has a work of separation of 1.32 J/m² for this one", "ZnWO₄ ends, before relaxing and in one cell of its face, in O₂, Zn at 0.3 Å, W at 1.1 Å, O₂ at 1.6 Å", "Ca₂Ge ends, before relaxing and in one cell of its face, in Ca, Ca at 1.0 Å, Ge₂ at 1.8 Å, Ca at 2.5 Å (the cut goes through a plane of Ca₂, and leaves it partly filled, with Ca)"], "other_endings": [], "bonding": "shortest distance across 2.26 Å (Ca–O, the film's atom first); contacts within 1.17 times their covalent radii and 0.7 Å of both atoms' shortest: Ca–O 8.7 per nm² at 2.26–2.53 Å, Ge–Zn 2.2 per nm² at 2.56 Å", "structure": {"cell_A": [[0.041, 4.908, 0.0], [-9.322, 0.0, 0.0], [0.0, 0.0, 60.48]], "symbols": "O O Zn W O O O O W Zn O O O O Zn W O O O O W Zn O O O O Zn W O O O O W Zn O O O O Zn W O O O O W Zn O O O O Zn W O O O O W Zn O O O O Zn W O O O O W Zn O O O O Zn W O O O O W Zn O O O O Zn W O O O O W Zn O O Ca Ca Ge Ge Ca Ca Ca Ca Ge Ge Ca Ca Ca Ca Ge Ge Ca Ca Ca Ca Ge Ge Ca Ca Ca Ca Ge Ge Ca Ca Ca Ca Ge Ge Ca Ca", "substrate_atoms": 96, "positions_from_the_learned_potential_A": [[-3.43, 4.59, 7.9], [-1.18, 2.78, 7.9], [-4.66, 1.24, 8.44], [-2.31, 3.69, 8.95], [-3.35, 2.19, 9.47], [-1.3, 0.28, 9.47], [-1.3, 2.75, 10.65], [-3.31, 4.62, 10.65], [-2.32, 1.23, 11.12], [0.03, 3.68, 11.87], [-1.13, 0.47, 12.22], [-3.51, 1.98, 12.22], [-3.49, 4.43, 13.6], [-1.11, 2.93, 13.6], [-4.65, 1.23, 13.92], [-2.3, 3.68, 14.71], [-3.33, 2.14, 15.15], [-1.31, 0.32, 15.15], [-1.29, 2.77, 16.35], [-3.31, 4.59, 16.35], [-2.32, 1.23, 16.79], [0.03, 3.68, 17.58], [-1.13, 0.48, 17.9], [-3.51, 1.98, 17.9], [-3.49, 4.43, 19.28], [-1.11, 2.93, 19.28], [-4.65, 1.23, 19.6], [-2.3, 3.68, 20.4], [-3.33, 2.14, 20.84], [-1.31, 0.32, 20.84], [-1.29, 2.77, 22.04], [-3.31, 4.59, 22.04], [-2.32, 1.23, 22.48], [0.03, 3.68, 23.27], [-1.13, 0.48, 23.59], [-3.51, 1.98, 23.59], [-3.49, 4.39, 25.02], [-1.13, 2.9, 25.03], [-4.63, 1.23, 25.18], [-2.35, 3.6, 26.12], [-3.32, 2.04, 26.55], [-1.3, 0.22, 26.58], [-1.26, 2.65, 27.77], [-3.34, 4.48, 27.81], [-2.29, 1.09, 28.15], [-9.28, 3.68, 28.75], [-1.24, 0.25, 29.39], [-3.4, 1.89, 29.32], [-8.09, 4.59, 7.9], [-5.84, 2.78, 7.9], [0.0, 1.24, 8.44], [-6.97, 3.69, 8.95], [-8.01, 2.19, 9.47], [-5.96, 0.28, 9.47], [-5.96, 2.75, 10.65], [-7.97, 4.62, 10.65], [-6.98, 1.23, 11.12], [-4.63, 3.68, 11.87], [-5.79, 0.47, 12.22], [-8.18, 1.98, 12.22], [-8.15, 4.43, 13.6], [-5.77, 2.93, 13.6], [0.01, 1.23, 13.92], [-6.96, 3.68, 14.71], [-7.99, 2.14, 15.15], [-5.97, 0.32, 15.15], [-5.95, 2.77, 16.35], [-7.97, 4.59, 16.35], [-6.98, 1.23, 16.79], [-4.63, 3.68, 17.58], [-5.79, 0.48, 17.9], [-8.17, 1.98, 17.9], [-8.15, 4.43, 19.28], [-5.77, 2.93, 19.28], [0.01, 1.23, 19.6], [-6.96, 3.68, 20.4], [-7.99, 2.14, 20.84], [-5.97, 0.32, 20.84], [-5.95, 2.77, 22.04], [-7.97, 4.59, 22.04], [-6.98, 1.23, 22.48], [-4.63, 3.68, 23.27], [-5.79, 0.48, 23.59], [-8.17, 1.98, 23.59], [-8.14, 4.46, 24.99], [-5.76, 2.97, 25.0], [-0.0, 1.22, 25.22], [-6.91, 3.76, 26.08], [-8.0, 2.23, 26.53], [-5.98, 0.42, 26.49], [-5.91, 2.89, 27.76], [-7.99, 4.7, 27.73], [-6.99, 1.36, 28.06], [-4.63, 3.69, 29.31], [-5.86, 0.56, 29.22], [-8.03, 2.18, 29.33], [-0.75, 3.7, 52.58], [-4.5, 3.7, 52.02], [-2.53, 1.24, 51.45], [-7.31, 3.68, 51.09], [-8.82, 1.23, 50.44], [-5.33, 1.25, 49.53], [-1.94, 3.69, 49.19], [-7.59, 3.7, 48.1], [-9.28, 1.26, 47.45], [-4.6, 3.71, 47.47], [-2.96, 1.25, 46.76], [-6.65, 1.23, 45.72], [-0.65, 3.71, 45.47], [-4.34, 3.69, 44.43], [-2.69, 1.23, 43.72], [-7.33, 3.68, 43.75], [-9.02, 1.23, 43.03], [-5.33, 1.26, 41.99], [-1.97, 3.68, 41.74], [-7.59, 3.71, 40.7], [-9.28, 1.26, 39.99], [-4.6, 3.71, 40.01], [-2.96, 1.25, 39.3], [-6.65, 1.23, 38.27], [-0.65, 3.71, 38.01], [-4.34, 3.69, 36.97], [-2.69, 1.23, 36.26], [-7.31, 3.69, 36.44], [-9.0, 1.25, 35.72], [-5.15, 1.25, 34.35], [-1.94, 3.64, 34.08], [-7.76, 3.74, 33.41], [-0.03, 1.29, 32.85], [-4.74, 3.7, 32.15], [-2.67, 1.11, 31.32], [-6.68, 1.36, 31.14]], "relaxed_positions_A": [[-3.43, 4.59, 7.9], [-1.18, 2.78, 7.9], [-4.66, 1.24, 8.44], [-2.31, 3.69, 8.95], [-3.35, 2.19, 9.47], [-1.3, 0.28, 9.47], [-1.3, 2.75, 10.65], [-3.31, 4.62, 10.65], [-2.32, 1.23, 11.12], [0.03, 3.68, 11.87], [-1.13, 0.47, 12.22], [-3.51, 1.98, 12.22], [-3.49, 4.43, 13.6], [-1.11, 2.93, 13.6], [-4.65, 1.23, 13.92], [-2.3, 3.68, 14.71], [-3.33, 2.14, 15.15], [-1.31, 0.32, 15.15], [-1.29, 2.77, 16.35], [-3.31, 4.59, 16.35], [-2.32, 1.23, 16.79], [0.03, 3.68, 17.58], [-1.13, 0.48, 17.9], [-3.51, 1.98, 17.9], [-3.49, 4.43, 19.28], [-1.11, 2.93, 19.28], [-4.65, 1.23, 19.6], [-2.3, 3.68, 20.4], [-3.33, 2.14, 20.84], [-1.31, 0.32, 20.84], [-1.29, 2.77, 22.04], [-3.31, 4.59, 22.04], [-2.32, 1.23, 22.48], [0.03, 3.68, 23.27], [-1.13, 0.48, 23.59], [-3.51, 1.98, 23.59], [-3.5, 4.4, 25.04], [-1.16, 2.89, 25.01], [-4.64, 1.23, 25.26], [-2.34, 3.61, 26.14], [-3.33, 2.05, 26.58], [-1.31, 0.22, 26.58], [-1.28, 2.67, 27.76], [-3.35, 4.51, 27.85], [-2.32, 1.11, 28.2], [-9.26, 3.68, 28.74], [-1.19, 0.29, 29.37], [-3.37, 1.89, 29.43], [-8.09, 4.59, 7.9], [-5.84, 2.78, 7.9], [0.0, 1.24, 8.44], [-6.97, 3.69, 8.95], [-8.01, 2.19, 9.47], [-5.96, 0.28, 9.47], [-5.96, 2.75, 10.65], [-7.97, 4.62, 10.65], [-6.98, 1.23, 11.12], [-4.63, 3.68, 11.87], [-5.79, 0.47, 12.22], [-8.18, 1.98, 12.22], [-8.15, 4.43, 13.6], [-5.77, 2.93, 13.6], [0.01, 1.23, 13.92], [-6.96, 3.68, 14.71], [-7.99, 2.14, 15.15], [-5.97, 0.32, 15.15], [-5.95, 2.77, 16.35], [-7.97, 4.59, 16.35], [-6.98, 1.23, 16.79], [-4.63, 3.68, 17.58], [-5.79, 0.48, 17.9], [-8.17, 1.98, 17.9], [-8.15, 4.43, 19.28], [-5.77, 2.93, 19.28], [0.01, 1.23, 19.6], [-6.96, 3.68, 20.4], [-7.99, 2.14, 20.84], [-5.97, 0.32, 20.84], [-5.95, 2.77, 22.04], [-7.97, 4.59, 22.04], [-6.98, 1.23, 22.48], [-4.63, 3.68, 23.27], [-5.79, 0.48, 23.59], [-8.17, 1.98, 23.59], [-8.17, 4.44, 24.95], [-5.78, 2.95, 24.94], [-0.02, 1.2, 25.3], [-6.95, 3.72, 26.05], [-8.04, 2.21, 26.49], [-5.99, 0.38, 26.46], [-5.93, 2.82, 27.65], [-7.98, 4.67, 27.68], [-6.95, 1.33, 28.07], [-4.43, 3.84, 29.67], [-5.86, 0.55, 29.26], [-8.03, 2.16, 29.28], [-0.62, 3.8, 52.65], [-4.36, 3.8, 52.09], [-2.4, 1.34, 51.52], [-7.17, 3.77, 51.15], [-8.68, 1.33, 50.51], [-5.19, 1.35, 49.6], [-1.81, 3.79, 49.26], [-7.45, 3.8, 48.17], [-9.15, 1.36, 47.52], [-4.46, 3.81, 47.54], [-2.82, 1.35, 46.83], [-6.52, 1.33, 45.79], [-0.51, 3.81, 45.54], [-4.21, 3.79, 44.5], [-2.55, 1.33, 43.78], [-7.2, 3.78, 43.81], [-8.88, 1.33, 43.1], [-5.19, 1.35, 42.06], [-1.83, 3.78, 41.81], [-7.46, 3.81, 40.77], [-9.15, 1.36, 40.06], [-4.46, 3.81, 40.08], [-2.82, 1.35, 39.37], [-6.52, 1.33, 38.33], [-0.51, 3.81, 38.08], [-4.21, 3.79, 37.04], [-2.55, 1.33, 36.33], [-7.14, 3.79, 36.43], [-8.88, 1.35, 35.77], [-5.08, 1.35, 34.46], [-1.82, 3.71, 34.16], [-7.66, 3.86, 33.44], [0.12, 1.42, 32.89], [-4.62, 3.81, 32.21], [-2.44, 1.16, 31.39], [-6.64, 1.48, 31.16]], "largest_force_eV_per_A": 0.015}, "notes_on_the_results": {"warnings": ["Ca₂Ge's bare levels, and so the dipole, are those of its partly filled plane, and may be far from a real surface's. So may the line-up, where the crystals hardly bond.", "In r²SCAN's narrower gaps the two crystals' bands overlap, so charge that passes between them may make the offsets too small."]}, "run_times": ["structure search with the learned potential PET-MAD and D3 (132 atoms): 381 s on 16 vCPUs (AMD EPYC).", "r²SCAN+rVV10 potentials and edges of a bulk crystal in our DFT code, 2 runs (12 atoms): 6 to 11 s each on 16 vCPUs (AMD EPYC, Intel Xeon).", "HSE06 band edges of a bulk crystal in our DFT code, 2 runs (12 atoms): 9 to 10 s each on 16 vCPUs (AMD EPYC).", "r²SCAN+rVV10 relaxation of a slab in our DFT code, 3 runs (36 to 132 atoms): 38 to 597 s each on 16 vCPUs (AMD EPYC).", "r²SCAN+rVV10 single point of a slab in our DFT code, 3 runs (36 to 132 atoms): 18 to 382 s each on 16 vCPUs (AMD EPYC, Intel Xeon)."]}